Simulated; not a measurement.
{"formula": "FeNiPd4", "space_group": "Cmmm", "property": "magnetic ground state among collinear orders", "method": {"name": "r²SCAN", "program": "dft", "known_error": "On metals of V to Ni other than oxides and halides in our tests, it told rightly whether a magnet has a net moment or is an antiferromagnet in 82 of 96, made strong magnets' net moments 14% too large on average, and gave moments to 13 of 22 that have no magnetic order. Its competing phases and elements may have used one too. Put on one zero, their energies agreed within 0.13 meV per atom in nine of ten, but about one magnetic run in fifty ended in another state."}, "notes": ["The moments are spins alone, and a site's is that within a sphere whose radius is about 0.4 of its atom's shortest bond.", "A label such as Pd1 counts that element's sites, in the structure's order.", "Moments that are too large can reverse the polarisation's sign, as they do in iron.", "In our tests r²SCAN made most magnetic metals' net moments too large, a few by over half. A weak moment can be several times too large, and even a large one may not be real."], "caution": "Some of these results are doubtful; see the notes after them.", "values": {"magnetic_order": "ferromagnetic", "kind_of_order_is_decided_in_this_method": true, "net_moment_μB_per_formula_unit": 5.53, "magnetisation_T": 0.78, "site_moments_μB": {"Fe": 3.49, "Ni": 1.0, "Pd1": 0.31, "Pd2": 0.32}, "spin_polarisation_at_fermi_level_percent": -62, "list_of_orders": [{"order": "parallel spins", "energy_meV_per_magnetic_atom": 0}, {"order": "spins opposed in none of the Fe–Fe pairs at 3.88 Å and half at 5.85 Å", "energy_meV_per_magnetic_atom": 16.3}, {"order": "spins opposed in none of the Fe–Fe pairs at 3.88 Å and all at 5.85 Å", "energy_meV_per_magnetic_atom": 39}, {"order": "spins opposed in half of the Fe–Fe pairs at 3.88 Å and none at 5.85 Å", "energy_meV_per_magnetic_atom": 109}, {"order": "spins opposed in all of the Fe–Fe pairs at 3.88 Å and half at 5.85 Å", "energy_meV_per_magnetic_atom": 140}]}, "structure": {"cell": {"a": 3.888, "b": 10.988, "c": 3.889}, "sites": [["Fe", "2a", 0, 0, 0], ["Ni", "2c", 0.5, 0, 0.5], ["Pd", "4i", 0, 0.344, 0], ["Pd", "4j", 0, 0.1576, 0.5]], "relaxed_in": "r²SCAN", "starting_structure": "a guess, made by putting other elements into another crystal's structure, and relaxing or resizing it with learned potentials"}, "ground_state": {"method": "r²SCAN", "program": "dft", "energy_above_hull_meV_per_atom": 0}, "notes_on_the_results": {"notes": ["By their coarse meshes of k-points, the list's energies can be several meV off.", "The polarisation is averaged over about 0.1 eV, and is negative since it favours the minority spin.", "This is the lowest state found from nine collinear starts. The list's distances and energies, per Fe or Ni atom, are from rougher runs with fewer k-points, on the structure relaxed from parallel spins. With the two compared states relaxed and with the full k-points, the best other state of short period lies 35 meV per Fe or Ni atom higher. An order that turns over less often, as with two layers up and two down, lies closer to parallel spins, at +20 meV per Fe or Ni atom with the full k-points, but isn't counted as the best other state. The list leaves out further states, from +111 up."]}}